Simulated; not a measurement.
{"formula": "Sc3Ir2Si4", "space_group": "Pnma", "property": "plasma frequency and Fermi velocity", "method": {"name": "r²SCAN", "program": "The DFT code and BoltzTraP2 26.3.1", "known_error": "In our tests on 28 metals, its plasma frequencies missed the measured ones by 13% in the median and were mostly too high, most of all in the magnets Fe and FeSn, at 1.7 and 2.6 times the measured."}, "notes": ["BoltzTraP2 interpolated the bands from 468 irreducible k-points. The sums over the Fermi surface are at 300 K, without spin–orbit coupling. The plasma frequency is Drude's, unscreened. All electrons are taken to have one mean free path λ, which isn't calculated. Correlations that make electrons heavier are left out."], "caution": "The crystal's structure or ground state is in some doubt; see the notes after the results.", "values": {"plasma_frequency_eV": 1.95, "rms_fermi_velocity_1e5_m_per_s": 2.48, "resistivity_times_mean_free_path_1e-16_ohm_m2": 35.6, "lowest_plasma_frequency_eV": 1.43, "highest_plasma_frequency_eV": 2.57, "resistivity_times_mean_free_path_along_best_axis_1e-16_ohm_m2": 23.0, "resistivity_times_mean_free_path_along_worst_axis_1e-16_ohm_m2": 59.4}, "structure": {"cell": {"a": 11.716, "b": 4.059, "c": 12.357}, "sites": [["Sc", "4c", 0.0189, 0.25, 0.1909], ["Sc", "4c", 0.2434, 0.25, 0.3455], ["Sc", "4c", 0.2956, 0.25, 0.0803], ["Ir", "4c", 0.4097, 0.25, 0.5227], ["Ir", "4c", 0.4451, 0.25, 0.8678], ["Si", "4c", 0.0615, 0.25, 0.4713], ["Si", "4c", 0.1082, 0.25, 0.928], ["Si", "4c", 0.1236, 0.25, 0.7307], ["Si", "4c", 0.3261, 0.25, 0.699]], "relaxed_in": "r²SCAN", "starting_structure": "a guess, made by putting other elements into another crystal's structure, and relaxing or resizing it with learned potentials"}, "ground_state": {"method": "r²SCAN", "program": "dft", "energy_above_hull_meV_per_atom": 2, "magnetic_order": "none"}, "notes_on_the_results": {"notes": ["The plasma frequency is 2.57 eV along b, 1.66 along c and 1.43 along a, with a root mean square of 1.95. On their own k-mesh, these sums have 0.39 states per eV and atom at the Fermi level.", "The resistivity times λ is 23.0 × 10⁻¹⁶ Ω m² along b, 41.6 along c and 59.4 along a, with a harmonic mean of 35.6.", "The remaining notes are on the crystal's structure and ground state.", "Learned potentials relaxed some other structures of this formula and put them higher, and DFT didn't calculate them, so one may still be lower."]}, "run_times": {"this_property": ["r²SCAN single point with band energies, 7 runs (36 atoms, 90 k-points): from 33 s (bands at 32 k-points) to 4.1 min (bands at 468 k-points) on 16 vCPUs (Intel Xeon), summing to 16 min.", "BoltzTraP2, band interpolation and Boltzmann transport, 4 runs (36 atoms): from 3 s (16 bands, 78 irreducible k-points) to 4 s (14 bands, 32 irreducible k-points) on 4 vCPUs (AMD EPYC), summing to 13 s.", "Together these used 4.3 vCPU-hours."]}}